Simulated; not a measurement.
{"formula": "Y2MnB6", "space_group": "Pbam", "property": "Bader charges", "method": {"name": "r²SCAN, with Bader's analysis of the density", "program": "our DFT code", "known_error": "In our tests on over 100 crystals, our DFT code's and VASP's mean charges of an element differed by 0.01 e in the median, and by about 0.3 e at most, in perchlorates, where our DFT code's match a calculation with all the electrons."}, "notes": ["Sites are numbered by element in the order of the structure's list, and are given only where an element's atoms differ by 0.05 e or more.", "A Bader charge is not an oxidation state: in a salt it's usually smaller, and in an alloy it also counts how the atoms share the space.", "Our own script averages the atoms' charges, and gives any maximum of the density on a bond between two like atoms of a non-metal or metalloid to those atoms.", "Electrons between the atoms, as in an electride, count as an atom's unless the density has a maximum there.", "The remaining notes are on the crystal's structure and ground state.", "r²SCAN can give a metal moments that are too large, or that the real one lacks, and can choose the wrong order."], "values": {"mean_charges_e": {"Y": 1.69, "Mn": 0.63, "B": -0.67}, "charges_of_unlike_sites_e": {"Y1": 1.63, "Y2": 1.76, "B1": -0.67, "B2": -0.6, "B3": -0.84, "B4": -0.6, "B5": -0.65, "B6": -0.65}, "mean_basin_volumes_Å3": {"Y": 12.5, "Mn": 10.7, "B": 9.8}}, "structure": {"cell": {"a": 9.167, "b": 11.546, "c": 3.57}, "sites": [["Y", "4g", 0.0564, 0.1287, 0], ["Y", "4g", 0.1767, 0.4148, 0], ["Mn", "4g", 0.1389, 0.6795, 0], ["B", "4h", 0.0164, 0.2884, 0.5], ["B", "4h", 0.0526, 0.5672, 0.5], ["B", "4h", 0.1088, 0.9699, 0.5], ["B", "4h", 0.1331, 0.8142, 0.5], ["B", "4h", 0.2085, 0.2347, 0.5], ["B", "4h", 0.2532, 0.0811, 0.5]], "relaxed_in": "r²SCAN", "starting_structure": "a guess, made by putting other elements into a known structure and scaling its cell"}, "ground_state": {"method": "r²SCAN", "program": "our DFT code", "energy_above_hull_meV_per_atom": 19, "magnetic_order": "antiferromagnetic"}, "run_times": {"this_property": ["Our DFT code, r²SCAN single point with Bader charges (36 atoms, 240 k-points, spin-polarised): 4.9 min on 16 vCPUs (Intel Xeon)."]}}